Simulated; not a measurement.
{"series": "The (111) films of Ag (fcc), with H on the upper face", "what_changes": "the thickness", "about": "These values are gathered from the members' own records, and the series may have further members that aren't given here. A pair of members is compared in the methods that have both. The methods disagree on it if two put it in opposite orders, each by more than any stated margin, and it's otherwise too close to tell if one is within that margin. Signs are counted likewise. A percentage is null where the mean size is within the margin. Agreement between methods doesn't show that they're right.", "quantities": [{"quantity": "the ballistic conductance per area along [10-1], in 1/(fΩ m²)", "methods_and_checks": ["Plane-wave DFT in VASP, for perfect, free-standing cuts through the crystal, relaxed in r²SCAN, and scaled to each other method's lattice. The cover has one atom in every 2 repeats of the bare film, or 6.9 per nm². It's perfectly ordered, so it changes the bands but scatters nothing. Its atoms lie 2.9 Å apart, in rows that are 5.0 Å apart and run at 60° to [10-1] and 30° to [1-21]. Sizes are nominal. The ballistic conductance counts the open channels at 300 K, and isn't a resistivity. It hasn't been checked against measurements."], "members": [{"member": "0.71 nm, of Ag6H", "note": "In r²SCAN the cover is unstable to its molecules at this coverage.", "r²SCAN": 0.51, "PBEsol": 0.529, "RPBE": 0.487}, {"member": "1.19 nm, of Ag10H", "note": "In r²SCAN the cover is unstable to its molecules at this coverage.", "r²SCAN": 0.566, "PBEsol": 0.554, "RPBE": 0.554}], "agreement": {"margin": 0.03, "all methods": {"on_each_member's_sign": {"agree": 2, "disagree": 0}, "on_each_pair's_order": {"agree": 0, "disagree": 0, "too_close_to_tell": 1}}, "PBEsol against r²SCAN": {"on_each_member's_sign": {"agree": 2, "disagree": 0}, "on_each_pair's_order": {"agree": 0, "disagree": 0, "too_close_to_tell": 1}, "mean_difference": 0.0035, "mean_absolute_difference_as_percent_of_the_mean_size": 2.9, "mean_absolute_difference_in_changes_between_members_as_percent_of_their_mean_size": 55.4}, "RPBE against r²SCAN": {"on_each_member's_sign": {"agree": 2, "disagree": 0}, "on_each_pair's_order": {"agree": 1, "disagree": 0}, "mean_difference": -0.0175, "mean_absolute_difference_as_percent_of_the_mean_size": 3.3, "mean_absolute_difference_in_changes_between_members_as_percent_of_their_mean_size": 19.6}}}, {"quantity": "the ballistic conductance per area along [1-21], in 1/(fΩ m²)", "methods_and_checks": ["Plane-wave DFT in VASP, for perfect, free-standing cuts through the crystal, relaxed in r²SCAN, and scaled to each other method's lattice. The cover has one atom in every 2 repeats of the bare film, or 6.9 per nm². It's perfectly ordered, so it changes the bands but scatters nothing. Its atoms lie 2.9 Å apart, in rows that are 5.0 Å apart and run at 60° to [10-1] and 30° to [1-21]. Sizes are nominal. The ballistic conductance counts the open channels at 300 K, and isn't a resistivity. It hasn't been checked against measurements."], "members": [{"member": "0.71 nm, of Ag6H", "note": "In r²SCAN the cover is unstable to its molecules at this coverage.", "r²SCAN": 0.604, "PBEsol": 0.613, "RPBE": 0.572}, {"member": "1.19 nm, of Ag10H", "note": "In r²SCAN the cover is unstable to its molecules at this coverage.", "r²SCAN": 0.643, "PBEsol": 0.626, "RPBE": 0.628}], "agreement": {"margin": 0.03, "all methods": {"on_each_member's_sign": {"agree": 2, "disagree": 0}, "on_each_pair's_order": {"agree": 0, "disagree": 0, "too_close_to_tell": 1}}, "PBEsol against r²SCAN": {"on_each_member's_sign": {"agree": 2, "disagree": 0}, "on_each_pair's_order": {"agree": 0, "disagree": 0, "too_close_to_tell": 1}, "mean_difference": -0.004, "mean_absolute_difference_as_percent_of_the_mean_size": 2.1, "mean_absolute_difference_in_changes_between_members_as_percent_of_their_mean_size": 66.7}, "RPBE against r²SCAN": {"on_each_member's_sign": {"agree": 2, "disagree": 0}, "on_each_pair's_order": {"agree": 1, "disagree": 0}, "mean_difference": -0.0235, "mean_absolute_difference_as_percent_of_the_mean_size": 3.8, "mean_absolute_difference_in_changes_between_members_as_percent_of_their_mean_size": 43.6}}}, {"quantity": "the adsorption energy over half a molecule, in eV", "methods_and_checks": ["Plane-wave DFT in VASP, for perfect, free-standing cuts through the crystal, relaxed in r²SCAN, and scaled to each other method's lattice. The cover has one atom in every 2 repeats of the bare film, or 6.9 per nm². It's perfectly ordered, so it changes the bands but scatters nothing. Its atoms lie 2.9 Å apart, in rows that are 5.0 Å apart and run at 60° to [10-1] and 30° to [1-21]. Sizes are nominal. The ballistic conductance counts the open channels at 300 K, and isn't a resistivity. It hasn't been checked against measurements."], "members": [{"member": "0.71 nm, of Ag6H", "note": "In r²SCAN the cover is unstable to its molecules at this coverage.", "r²SCAN": 0.13, "PBEsol": -0.02, "RPBE": 0.32}, {"member": "1.19 nm, of Ag10H", "note": "In r²SCAN the cover is unstable to its molecules at this coverage.", "r²SCAN": 0.13, "PBEsol": -0.02, "RPBE": 0.33}], "agreement": {"margin": 0.03, "all methods": {"on_each_member's_sign": {"agree": 0, "disagree": 0, "too_close_to_tell": 2}, "on_each_pair's_order": {"agree": 0, "disagree": 0, "too_close_to_tell": 1}}, "PBEsol against r²SCAN": {"on_each_member's_sign": {"agree": 0, "disagree": 0, "too_close_to_tell": 2}, "on_each_pair's_order": {"agree": 0, "disagree": 0, "too_close_to_tell": 1}, "mean_difference": -0.15, "mean_absolute_difference_as_percent_of_the_mean_size": 115.4, "mean_absolute_difference_in_changes_between_members_as_percent_of_their_mean_size": null}, "RPBE against r²SCAN": {"on_each_member's_sign": {"agree": 2, "disagree": 0}, "on_each_pair's_order": {"agree": 0, "disagree": 0, "too_close_to_tell": 1}, "mean_difference": 0.195, "mean_absolute_difference_as_percent_of_the_mean_size": 150.0, "mean_absolute_difference_in_changes_between_members_as_percent_of_their_mean_size": null}}}]}